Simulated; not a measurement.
{"property": "local vibrational modes of a defect", "host": "4H-SiC", "formula": "SiC", "defect": "an interstitial C", "symbol": "C_i", "charge": "-1", "space_group_of_the_host": "P6_3mc", "series": ["Local modes of an interstitial atom in 4H-SiC", "Local modes of C_i in 4H-SiC, by charge", "Local modes of C_i(-1) across hosts"], "method": "Every value is calculated by DFT, and not measured, in the plane-wave PAW program VASP 6.6.1, and is in the meta-GGA r²SCAN unless it's under another method's name. The cell has 96 sites, on the lattice of r²SCAN in our DFT code, with one mean-value k-point, a cutoff of 500 eV and the PAW files C_GW_new and Si. Its charge has a uniform background, and its forces no correction for that. Each run began with a rough one in PBEsol, from neutral atoms, whose mismatch in charge can set off a BRMIX warning there. The form and spin that it starts from were the lowest at this charge in HSE06, in a search of many sites, shapes and spins in our DFT code, on an earlier build, in which this charge is stable for some Fermi levels. That leaves out states whose carrier spreads into the host's bands. Such a search misses a lower form in about 4% of cases. r²SCAN relaxed that start, and moved the light atom (C#1) by ±0.02 Å along three axes. The other force constants began as the perfect supercell's in r²SCAN, with guessed springs for new bonds. Those that a local mode needs were then calculated, by further moves along it, until at least 95% of it lay along calculated moves. That analysis is by our own code. To compare methods, the screened hybrid HSE06 and the GGAs PBEsol and RPBE were each set to relax the defect in that cell, and to move it there along the highest of those modes, up to three (only the highest of a degenerate set), allowing for a small change in their shape. All keep that one lattice. Each method's own would change its values. There is no dispersion term, spin–orbit coupling, temperature or zero-point expansion of the lattice.", "lab_check": "For modes of heavier atoms, r²SCAN passed a check against 45 measured lines in semiconductors, with none in an oxide. It found no mode for one. Its harmonic values of the rest were 2.0% off on average and 9% at worst, and its changes between defects in one host were 8% off, with the right sign in 269 of the 270 that were over 3%. HSE06 was about 2% off, and PBEsol and RPBE 3 to 4% too low. Over both H and heavier atoms, 45 isotope shifts were 4.6% off. Most of the measured lines were read in abstracts, reviews and tables, and no mode in a gap of the host's bands was among them.", "known_error": "In 95 defects in oxides, nitrides and other crystals with wide gaps, a cell of about twice this size changed local modes by 0.5% on average and 2.6% at most, but for one that relaxed otherwise. A 2×2×2 k-mesh changed those of about 120 defects by 0.2% on average and 3% at most. Harder PAW files at 950 eV changed 115 defects' modes by 0.5% on average and 7% at most. Moving every atom changed three defects' by at most 0.2%. A mode near a band's edge can count as local in one cell and not in another, and one can be missed if it's weakly localised, above all in a gap, or if it lies mostly on a displaced neighbour. Under 1,000 cm⁻¹ HSE06's values, which come from its forces, are now and then rough. ", "definitions": "A local mode here lies outside the perfect crystal's phonon bands (over 1% above their top, or in a gap and 2.5% clear of them), and has at least 30% of its kinetic energy on the light atoms and their neighbours. The defect's other atoms may have modes of their own, which are given apart, and only where they were calculated and lie over 2% above the bands. The point group is that of the atoms within about 3 Å of the defect, to 0.05 Å. Modes that it makes degenerate are given as one, at their mean, since the cell's shape and its k-points can split them, and can lower the point group too. Wavenumbers are harmonic unless they're called anharmonic, and are for each element's commonest isotope. Whether a mode shows in infrared absorption or Raman scattering isn't calculated. A light atom's force constants and own wavenumbers are with every other atom held, along its three principal axes, and aren't lines of a spectrum. Its quartiles are those of the wavenumbers among which its kinetic energy along that axis is shared once all atoms move. Inside the host's bands these are rough, since they rest mostly on the perfect crystal's force constants, and are no sharp lines. A small v is a vacancy.", "notes": ["PBEsol has no values, as by our test it relaxed to another structure, or put the unpaired electrons elsewhere."], "structure_in_r²SCAN": {"shape": "One C lies 0.89 Å from a 4-fold site of C, with 1 C at 1.43 Å and 3 Si at 1.77 to 2.04 Å. Of the host's other atoms, these have drawn apart: C–Si from 1.89 to 2.50 Å and C–Si from 1.89 to 2.54 Å.", "point_group": "Cs", "atoms_Å": {"C#1": "0.000 0.000 0.000", "C#2": "0.770 0.482 -1.105", "Si#3": "0.258 -1.754 -0.017", "Si#4": "-1.387 1.117 -0.016", "Si#5": "0.325 0.198 2.003", "Si#6": "0.426 0.266 -2.827", "Si#7": "2.111 1.242 -0.214"}, "largest_force_left_eV/Å": 0.01}, "electrons_in_r²SCAN": {"net_spin_μB": 1, "moments_in_the_atoms'_spheres_μB": {"C#1": 0.07, "C#2": 0.37}, "least_gap_within_one_spin_at_the_k_point_eV": 1.47, "energies_of_other_net_spins_above_it_unrelaxed_eV": {"3 μB": 1.87}}, "top_of_the_host's_phonon_bands_in_r²SCAN": "956 cm⁻¹, from the force constants of a perfect cell of 160 sites. Those lack the long-range field of the longest longitudinal optical waves, which may lie higher, or in a gap. Without that field a gap among the optical bands can also close, and a mode in it then isn't listed.", "local_modes": [{"r²SCAN_wavenumber_cm⁻¹": 1312, "degeneracy": 1, "lies": "37% above the host's phonon bands", "motion": "It mainly stretches C#2–C#1.", "shares_of_its_kinetic_energy": {"C#2": 0.55, "C#1": 0.43}, "moves_for_a_longest_of_1": {"C#1": "-0.49 -0.35 0.66", "C#2": "0.39 0.25 -0.89", "Si#6": "0.02 0.02 0.10"}, "changes_of_bonds_with_those_moves": {"C#1–C#2": 1.86, "C#1–Si#3": -0.28, "C#1–Si#4": -0.15, "C#1–Si#5": -0.53}, "direction_of_C#1's_move": "42° from the c axis", "isotopes_in_r²SCAN": [{"change": "¹³C in place of ¹²C at C#1", "wavenumber_cm⁻¹": 1291, "shift_cm⁻¹": -21.6}, {"change": "¹³C in place of ¹²C at C#2", "wavenumber_cm⁻¹": 1285, "shift_cm⁻¹": -27.7}], "by_method_cm⁻¹": {"r²SCAN": 1312, "HSE06": 1336, "RPBE": 1302}, "methods'_range_as_%_of_their_mean": 2.6}, {"r²SCAN_wavenumber_cm⁻¹": 1052, "degeneracy": 1, "lies": "10% above the host's phonon bands", "shares_of_its_kinetic_energy": {"C#1": 0.71, "Si#3": 0.09, "Si#4": 0.07, "C#2": 0.03}, "moves_for_a_longest_of_1": {"C#1": "-0.47 0.88 0.00", "C#2": "-0.14 0.00 -0.14", "Si#3": "0.04 -0.23 -0.02", "Si#4": "0.17 -0.13 0.02"}, "changes_of_bonds_with_those_moves": {"C#1–Si#3": 1.17, "C#1–Si#4": -1.13}, "direction_of_C#1's_move": "90° from the c axis", "isotopes_in_r²SCAN": [{"change": "¹³C in place of ¹²C at C#1", "wavenumber_cm⁻¹": 1019, "shift_cm⁻¹": -32.6}], "by_method_cm⁻¹": {"r²SCAN": 1052, "HSE06": 1053, "RPBE": 1025}, "methods'_range_as_%_of_their_mean": 2.7}, {"r²SCAN_wavenumber_cm⁻¹": 1027, "degeneracy": 1, "lies": "7% above the host's phonon bands", "motion": "It's mostly a motion of other atoms, with under a tenth of its kinetic energy on C#1.", "shares_of_its_kinetic_energy": {"C#2": 0.69, "Si#7": 0.1, "Si#6": 0.07, "C#1": 0.07}, "moves_for_a_longest_of_1": {"C#1": "-0.26 0.05 0.18", "C#2": "0.67 0.42 0.61", "Si#4": "0.04 -0.03 0.01", "Si#6": "-0.06 -0.04 -0.20", "Si#7": "-0.18 -0.10 -0.15"}, "changes_of_bonds_with_those_moves": {"C#1–C#2": 0.29, "C#1–Si#3": 0.12, "C#1–Si#4": -0.28, "C#1–Si#5": -0.14}, "isotopes_in_r²SCAN": [{"change": "¹³C in place of ¹²C at C#1", "no_value": "It then mixes with other modes, or no longer counts as local."}, {"change": "¹³C in place of ¹²C at C#2", "wavenumber_cm⁻¹": 1000, "shift_cm⁻¹": -27.5}], "by_method_cm⁻¹": {"r²SCAN": 1027, "HSE06": 1030, "RPBE": 991}, "methods'_range_as_%_of_their_mean": 3.8}, {"r²SCAN_wavenumber_cm⁻¹": 661, "degeneracy": 1, "lies": "in the gap between the host's phonon bands, from 627 to 740 cm⁻¹", "shares_of_its_kinetic_energy": {"C#1": 0.25, "Si#4": 0.12, "Si#3": 0.1, "Si#7": 0.09, "C#2": 0.09, "Si#6": 0.07, "Si#5": 0.03}, "moves_for_a_longest_of_1": {"C#1": "0.88 0.47 0.02", "C#2": "0.41 0.22 -0.34", "Si#3": "0.00 -0.41 0.05", "Si#4": "-0.38 0.24 0.04", "Si#5": "-0.16 -0.13 0.09", "Si#6": "0.02 0.04 0.33", "Si#7": "-0.24 -0.13 -0.28"}, "changes_of_bonds_with_those_moves": {"C#1–Si#3": 0.74, "C#1–Si#4": 0.84, "C#1–Si#5": -0.16}, "direction_of_C#1's_move": "89° from the c axis", "isotopes_in_r²SCAN": [{"change": "¹³C in place of ¹²C at C#1", "wavenumber_cm⁻¹": 654, "shift_cm⁻¹": -6.2}]}], "light_atoms_in_r²SCAN": [{"atom": "C#1", "neighbours_Å": {"C#2": 1.43, "Si#3": 1.773, "Si#4": 1.781, "Si#5": 2.039}, "principal_axes": [{"axis": "0.36 0.66 -0.66", "force_constant_eV/Å²": 41.0, "own_wavenumber_cm⁻¹": 964, "quartiles_cm⁻¹": [470, 1050, 1310]}, {"axis": "0.68 -0.67 -0.30", "force_constant_eV/Å²": 38.0, "own_wavenumber_cm⁻¹": 928, "quartiles_cm⁻¹": [660, 1050, 1050]}, {"axis": "-0.64 -0.34 -0.69", "force_constant_eV/Å²": 14.6, "own_wavenumber_cm⁻¹": 575, "quartiles_cm⁻¹": [480, 560, 630]}]}], "bonds_by_method_Å": {"C#1–C#2": {"r²SCAN": 1.43, "HSE06": 1.428, "RPBE": 1.431}}, "host_crystal": {"primitive_cell_Å": ["3.0779 0.0000 0.0000", "-1.5390 2.6655 0.0000", "0.0000 0.0000 10.0772"], "supercell_matrices": {"96 sites": [[4, 2, 0], [-2, 2, 0], [1, 2, 1]]}}, "run_times": ["r²SCAN relaxation, force constants and local modes, in VASP, in the small cell (97 atoms): 3,596 s on 16 vCPUs (AMD EPYC).", "HSE06 relaxation and displacements, in VASP, in the small cell (97 atoms): 2,654 s on 32 vCPUs (Intel Xeon).", "PBEsol relaxation and displacements, in VASP, in the small cell (97 atoms): 1,983 s on 16 vCPUs (AMD EPYC).", "RPBE relaxation and displacements, in VASP, in the small cell (97 atoms): 815 s on 16 vCPUs (AMD EPYC).", "r²SCAN single point at another spin, in VASP, in the small cell (97 atoms): 141 s on 16 vCPUs (AMD EPYC)."]}